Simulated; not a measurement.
{"formula": "EuAcS2", "space_group": "P4/mmm", "property": "Bader charges", "method": {"name": "r²SCAN+rVV10, with Bader's analysis of the density", "program": "our DFT code", "known_error": "In our tests on over 100 crystals, our DFT code's and VASP's mean charges of an element differed by 0.01 e in the median, and by about 0.3 e at most, in perchlorates, where our DFT code's match a calculation with all the electrons."}, "notes": ["Sites are numbered by element in the order of the structure's list, and are given only where an element's atoms differ by 0.05 e or more.", "A Bader charge is not an oxidation state: in a salt it's usually smaller, and in an alloy it also counts how the atoms share the space.", "Our own script averages the atoms' charges, and gives any maximum of the density on a bond between two like atoms of a non-metal or metalloid to those atoms.", "Electrons between the atoms, as in an electride, count as an atom's unless the density has a maximum there.", "The values leave out spin–orbit coupling.", "The remaining notes are on the crystal's structure and ground state.", "r²SCAN puts Eu's filled 4f levels too high, which narrows the gap of a compound of divalent Eu or closes it, and its volume can be 5% too small."], "caution": "The crystal's structure or ground state is in some doubt; see the notes after the results.", "values": {"mean_charges_e": {"Eu": 1.4, "Ac": 1.78, "S": -1.59}, "charges_of_unlike_sites_e": {"S1": -1.62, "S2": -1.56}, "mean_basin_volumes_Å3": {"Eu": 20.8, "Ac": 25.5, "S": 30.3}}, "structure": {"cell": {"a": 4.229, "c": 5.974}, "sites": [["Eu", "1a", 0, 0, 0], ["Ac", "1d", 0.5, 0.5, 0.5], ["S", "1b", 0, 0, 0.5], ["S", "1c", 0.5, 0.5, 0]], "relaxed_in": "r²SCAN+rVV10", "starting_structure": "a guess, made by putting other elements into another crystal's structure, and relaxing or resizing it with learned potentials"}, "ground_state": {"method": "r²SCAN+rVV10", "program": "our DFT code", "energy_above_hull_meV_per_atom": 12, "magnetic_order": "antiferromagnetic"}, "notes_on_the_results": {"notes": ["The remaining notes are on the crystal's structure and ground state.", "r²SCAN+rVV10 can choose the wrong magnetic order in a metal."]}, "run_times": {"this_property": ["Our DFT code, r²SCAN+rVV10 single point with Bader charges (8 atoms, 1,008 k-points, spin-polarised): 75 s on 16 vCPUs (Intel Xeon)."]}}